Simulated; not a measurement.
{"reaction": "HfCl4 + SiH3 → HfCl3 + SiH3Cl", "what": "Abstraction in the gas: SiH3 takes Cl from Hf.", "about": "One reaction of two uncharged molecules in the gas. The first is a precursor for atomic layer or chemical vapour deposition, a fragment of one or the product of its earlier exchanges, and the other a co-reactant, etchant, by-product or radical that it may meet. Such reactions run where doses overlap, and are only analogues of those on a surface. The reaction was listed by rule, so the same pair may react faster in another way, and its molecules may never have been made. Each is taken as a monomer, though some, such as BH3 and many of Al's, dimerise. Formulas show which atoms are joined, and no multiple bonds.", "method": {"program": "PySCF 2.15.1, in Gaussian basis sets with density fitting. Elements beyond Kr have scalar-relativistic core potentials, and lighter ones no relativity.", "search": "The learned potential OrbMol-v2 searched each molecule's shapes, conformers and spins. It sought the path from random guesses with the bonds half made, and by drawing the free molecules together, and followed each saddle down on both sides. Isomers of one complex are taken to interconvert freely.", "structures": "The lowest few forms of each molecule and the lowest path's saddles were relaxed in ωB97X-D3(BJ), in def2-TZVP with def2-SVP on C and H. So were that path's intermediates, and the reactants' complex and the deepest one where the potential binds them by over 34 kJ/mol, in one whole spin. That functional also gave the harmonic vibrations (by finite differences), the dipoles, the Mayer bond orders and the Hirshfeld charges, whose free atoms are spherical, spin-restricted Hartree–Fock ones.", "energies": "Single points on those structures in def2-TZVPD, with no counterpoise correction. ωB97M-V is the main method, and each molecule has the spin that is lowest in it. Open shells are unrestricted, and so is a singlet saddle, pair's complex or molecule with a partly filled d shell, where ωB97X-D3(BJ) finds that lower. Those states were tested for stability only in that functional, from which the others start. The d⁰ molecules of Cr, Ru and Os were tested too, unless a doubt says otherwise, but are taken as open shells only where all four functionals prefer that by 8 kJ/mol or more, since exact exchange favours it. Other singlet molecules are restricted and untested. r²SCAN has no exact exchange, and usually puts barriers too low. Spin–orbit coupling is left out, but for the levels of free O, OH and halogen atoms, which are from separate first-order PBE0 runs in our DFT code.", "CCSD(T)": "On restricted Hartree–Fock orbitals with a frozen core, in def2-TZVPP, plus MP2's change on going to def2-QZVPP. It isn't extrapolated to a complete basis. Transition metals' outer s and p shells, and the d shells of Ga to Br and In to I, are correlated in these valence bases with no counterpoise correction, which overbinds their saddles and complexes (by up to 26 kJ/mol, or 39%, in a few tests in MP2).", "thermal_terms": "Ideal gases at 1 bar, of rigid rotors with unscaled harmonic vibrations, each in one conformer. The entropy of modes under about 100 cm⁻¹ is damped by Grimme's formula. All the methods share these terms.", "rates": "Transition-state theory from the free reactants over each saddle, with Eckart's tunnelling. That is in series with their meeting, as hard spheres 5 Å across, and with the products' parting, by detailed balance with such a meeting (or for a single product, with its falling apart at kT/h). They're forward rates, in the limit of high pressure, with any complex in a steady state. An error of 10 kJ/mol changes one eightfold at 300 °C. The shared entropies' error can be tenfold too, and isn't in the spread."}, "known_errors": ["Against measurements on small molecules, ωB97M-V missed three of our five marks. Its reaction enthalpies are off by 7 kJ/mol on average (8%) in 27 cases with no transition metal, which passed, and by 20 (24%) in 14 with one, which missed. Its 16 rates of abstraction are off threefold on average, which passed. Its 12 other rates are off twentyfold, and their changes between like cases by 106%, which missed. The worst are its only two of transition metals: Ti(NMe2)4 with NH3 is ten million times too slow, for no known reason, and Fe(CO)4 with H2, which changes spin, 20,000 times too fast. Its 20 activation energies are off by 7 kJ/mol (42%), which missed. In that order CCSD(T), which lacks that Ti case, is off by 6%, 16%, elevenfold, eightfold and 21%. Four more cases have no calculated rate. Nearly all the rates are of silanes and germanes, and none is of Mo, W, Ru, Rh or Ir, nor of an exchange between centres, a silylation, an addition to an oxo or a transfer of O.", "In 47 random cases with a rate, most of them small, a separate search from other random starts gave one over ten times higher in 1 (2%), by 300,000 times, and over ten times lower in 2.", "DFT refines only the potential's lowest saddle for a stage, unless that fails. "], "molecules": {"HfCl4": {"spin": "singlet", "reacting_bonds": ["Hf–Cl 2.31 Å, order 1.17"], "charges_e": ["Hf +0.66"], "dipole_D": 0.0, "symmetry_number": 12}, "SiH3": {"spin": "doublet", "dipole_D": 0.01, "symmetry_number": 3}, "HfCl3": {"spin": "doublet", "charges_e": ["Hf +0.57"], "dipole_D": 0.0, "symmetry_number": 6}, "SiH3Cl": {"spin": "singlet", "reacting_bonds": ["Si–Cl 2.05 Å, order 1.13"], "charges_e": ["Si +0.34"], "dipole_D": 1.34, "symmetry_number": 3}}, "reaction_enthalpy_at_298_K_kJ_mol": {"ωB97M-V": 36.0, "PW6B95-D3(BJ)": 44.1, "PBE0-D3(BJ)": 47.4, "r²SCAN-D4": 54.3, "CCSD(T)": 48.6, "range": "18.3 kJ/mol, 40% of their mean size", "signs": "agree"}, "of_which_zero_point_kJ_mol": 9.0, "reaction_entropy_at_298_K_J_mol_K": 13.0, "ωB97M-V_reaction_free_energy_at_1_bar_kJ_mol": {"100 °C": 31.2, "200 °C": 30.2, "300 °C": 29.3, "400 °C": 28.4}, "paths": [{"whole_spin": "doublet", "tries": 192, "path": "The lowest found. A lower one may exist.", "stages": [{"saddle_between": "the reactants' complex and the products' complex, by descents in DFT", "imaginary_mode_cm-1": "66i", "enthalpy_over_the_free_reactants_at_298_K_kJ_mol": {"ωB97M-V": 20.2, "PW6B95-D3(BJ)": 27.5, "PBE0-D3(BJ)": 30.4, "r²SCAN-D4": 40.2, "CCSD(T)": 35.7, "range": "20.0 kJ/mol, 65% of their mean size", "signs": "agree"}, "of_which_zero_point_kJ_mol": 11.5, "entropy_at_298_K_J_mol_K": -131.1, "parting": ["Hf–Cl 2.76 Å, order 0.30"], "forming": ["Si–Cl 2.10 Å, order 0.96"], "charge_on_the_first_reactants_atoms_e": -0.21, "spin_on_them": 0.95, "structure_Å": "Hf 0.00 0.00 0.00; Cl -0.31 2.03 1.09; Cl -1.48 -0.14 -1.83; Cl -0.56 -2.70 0.12; Cl 2.24 -0.68 0.28; Si -0.27 -2.99 2.18; H -0.63 -4.41 2.41; H 1.14 -2.70 2.48; H -1.20 -2.06 2.87"}], "lowest_complexes_found": [{"what": "the reactants' complex", "enthalpy_over_the_free_reactants_at_298_K_kJ_mol": {"ωB97M-V": -18.0, "PW6B95-D3(BJ)": -28.9, "PBE0-D3(BJ)": -28.1, "r²SCAN-D4": -23.2, "range": "10.9 kJ/mol, 44% of their mean size", "signs": "agree"}, "entropy_at_298_K_J_mol_K": -133.1, "parting": ["Hf–Cl 2.34 Å, order 1.10"], "forming": ["Si–Cl 3.33 Å, order 0.04"], "other_bonds_between_the_two": ["Hf–Si 3.02 Å, order 0.33"], "charge_on_the_first_reactants_atoms_e": -0.08, "spin_on_them": 0.36}]}], "rates": {"°C": [100, 200, 300, 400], "log10_rate_constant_cm3_per_molecule_and_s": {"ωB97M-V": [-16.2, -15.5, -15.0, -14.7], "PW6B95-D3(BJ)": [-17.2, -16.3, -15.7, -15.3], "PBE0-D3(BJ)": [-17.6, -16.6, -16.0, -15.5], "r²SCAN-D4": [-19.0, -17.7, -16.9, -16.3], "CCSD(T)": [-18.4, -17.2, -16.5, -15.9], "range": [2.8, 2.2, 1.9, 1.6]}, "ωB97M-V_log10_chance_per_collision": [-6.8, -6.2, -5.8, -5.5], "ωB97M-V_limited_at_300_°C_by": "a saddle", "ωB97M-V_tunnelling_factor_at_the_highest_saddle": [1.0, 1.0, 1.0, 1.0]}, "doubts": ["An open 5d shell has strong spin–orbit coupling, which is left out, and can move these energies by tens of kJ/mol."], "run_times": ["search over shapes, conformers and spins, with the learned potential OrbMol-v2, 4 runs (4 to 5 atoms): 12 to 17 s each on 4 vCPUs (AMD EPYC, Intel Xeon).", "ωB97X-D3(BJ) relaxations and vibrations, and single points in four functionals, in PySCF (5 atoms): 181 s on 8 vCPUs (AMD EPYC).", "ωB97X-D3(BJ) relaxations and vibrations, and single points in four functionals, in PySCF, 2 runs (4 to 5 atoms): 22 to 37 s each on 4 vCPUs (AMD EPYC).", "ωB97X-D3(BJ) relaxations and vibrations, and single points in four functionals, in PySCF (4 atoms): 172 s on 16 vCPUs (AMD EPYC).", "search for a reaction's path, with the learned potential OrbMol-v2, 2 runs (9 atoms): 147 to 336 s each on 16 vCPUs (AMD EPYC).", "ωB97X-D3(BJ) saddle search and vibrations, and single points in four functionals, in PySCF (9 atoms): 3,172 s on 8 vCPUs (AMD EPYC).", "ωB97X-D3(BJ) relaxation of a complex, its vibrations, and single points in four functionals, in PySCF (9 atoms): 672 s on 8 vCPUs (AMD EPYC).", "CCSD(T) in a triple-zeta basis, and MP2 in that and a quadruple-zeta one, in PySCF (9 atoms): 7,980 s on 16 vCPUs (AMD EPYC).", "CCSD(T) in a triple-zeta basis, and MP2 in that and a quadruple-zeta one, in PySCF, 2 runs (4 to 5 atoms): 256 to 374 s each on 8 vCPUs (AMD EPYC).", "CCSD(T) in a triple-zeta basis, and MP2 in that and a quadruple-zeta one, in PySCF, 2 runs (4 to 5 atoms): 16 to 24 s each on 4 vCPUs (AMD EPYC)."]}